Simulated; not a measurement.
{"formula": "La2PtIn3", "space_group": "P6_3/mmc", "property": "plasma frequency and Fermi velocity", "method": {"name": "r²SCAN", "program": "The DFT code and BoltzTraP2 26.3.1", "known_error": "In our tests on 28 metals, its plasma frequencies missed the measured ones by 13% in the median and were mostly too high, most of all in the magnets Fe and FeSn, at 1.7 and 2.6 times the measured."}, "notes": ["BoltzTraP2 interpolated the bands from 6951 irreducible k-points. The sums over the Fermi surface are at 300 K, without spin–orbit coupling. The plasma frequency is Drude's, unscreened. All electrons are taken to have one mean free path λ, which isn't calculated. Correlations that make electrons heavier are left out."], "values": {"plasma_frequency_eV": 3.29, "rms_fermi_velocity_1e5_m_per_s": 4.7, "resistivity_times_mean_free_path_1e-16_ohm_m2": 23.0, "lowest_plasma_frequency_eV": 3.03, "highest_plasma_frequency_eV": 3.76, "resistivity_times_mean_free_path_along_best_axis_1e-16_ohm_m2": 15.1, "resistivity_times_mean_free_path_along_worst_axis_1e-16_ohm_m2": 31.2}, "structure": {"cell": {"a": 6.156, "c": 9.024}, "sites": [["La", "4f", "1/3", "2/3", 0.0712], ["Pt", "2a", 0, 0, 0], ["In", "6h", 0.8358, 0.6716, 0.25]], "relaxed_in": "r²SCAN", "starting_structure": "a guess, made by putting other elements into a known structure and scaling its cell"}, "ground_state": {"method": "r²SCAN", "program": "dft", "energy_above_hull_meV_per_atom": 131, "magnetic_order": "none"}, "notes_on_the_results": {"notes": ["The plasma frequency is 3.03 eV in the ab plane and 3.76 along c, with a root mean square of 3.29. On their own k-mesh, these sums have 0.46 states per eV and atom at the Fermi level.", "The resistivity times λ is 31.2 × 10⁻¹⁶ Ω m² in the ab plane and 15.1 along c, with a harmonic mean of 23.0."]}, "run_times": {"this_property": ["r²SCAN single point with band energies (12 atoms, 245 k-points, bands at 30 k-points): 20 s on 4 vCPUs (AMD EPYC).", "r²SCAN single point with band energies, 17 runs (12 atoms, 245 k-points): from 12 s (bands at 80 k-points) to 99 s (bands at 1,390 k-points) on 16 vCPUs, summing to 13 min.", "BoltzTraP2, band interpolation and Boltzmann transport, 6 runs (12 atoms): from 3 s (7 bands, 30 irreducible k-points) to 63 s (9 bands, 2,535 irreducible k-points) on 4 vCPUs (AMD EPYC), summing to 93 s.", "BoltzTraP2, band interpolation and Boltzmann transport (12 atoms, 9 bands, 6,951 irreducible k-points): 4.6 min on 32 vCPUs (Intel Xeon).", "Together these used 6.0 vCPU-hours."]}}